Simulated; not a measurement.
{"series": "Paramagnetic Pd on a cation's site, where that cation's formal charge and the defect's charge add to +1, with S = 1/2", "what_changes": "the host or the site, and with them perhaps the atom that holds the spin", "about": "These values are gathered from the members' own records, and the series may have further members that aren't given here. A pair of members is compared in the methods that have both. The methods disagree on it if two put it in opposite orders, each by more than any stated margin, and it's otherwise too close to tell if one is within that margin. Signs are counted likewise. A percentage is null where the mean size is within the margin. Agreement between methods doesn't show that they're right.", "quantities": [{"quantity": "the isotropic hyperfine coupling of ¹⁰⁵Pd, in MHz", "methods_and_checks": ["These are calculated by DFT in VASP, in HSE06, a dielectric-dependent PBE0, r²SCAN and PBEsol, all at HSE06's static structure, with no spin–orbit coupling. Even in the hybrids, a small isotropic part can be off by tens of per cent or more for that reason, as each record's tests on radicals show. Each cell has one k-point. For the same spin density a coupling goes as 1/S. Against measured couplings, HSE06's median error in size was 7% for nuclei other than transition-metal guests' own, which passed our check, and 39% for those, which missed it: d³ and d⁵ ions were too small, and the d⁷ and d⁸ ions of Co, Ni and Cu too large."], "members": [{"member": "Pd_Al(-2) in wurtzite AlN", "HSE06": 79.5, "DD-PBE0": 80.4, "r²SCAN": 89.1, "PBEsol": 40.3}, {"member": "Pd_Al(-2) in α-Al₂O₃", "HSE06": 105.0, "DD-PBE0": 117.0, "r²SCAN": 122.0, "PBEsol": 62.8}, {"member": "Pd_Ga(-2) in zinc-blende GaAs", "note": "its one k-point may be rough. In PBEsol this coupling differs between the one k-point and a mesh by 20% of the larger.", "HSE06": 31.7, "DD-PBE0": 18.2, "r²SCAN": 30.3, "PBEsol": 6.52}, {"member": "Pd_Ga(-2) in zinc-blende GaP", "HSE06": 34.4, "DD-PBE0": 23.5, "r²SCAN": 33.5, "PBEsol": 8.93}, {"member": "Pd_Hf(-3) in monoclinic HfO₂", "HSE06": 143.0, "DD-PBE0": 139.0, "r²SCAN": 171.0, "PBEsol": 81.8}, {"member": "Pd_Mg(-1) in rock-salt MgO", "HSE06": 121.0, "DD-PBE0": 136.0, "r²SCAN": 138.0, "PBEsol": 70.7}, {"member": "Pd_Si(-3) in β-Si₃N₄", "HSE06": -24.0, "DD-PBE0": -21.7, "PBEsol": -59.5}, {"member": "Pd_Zn(-1) in wurtzite ZnO", "HSE06": -29.4, "DD-PBE0": -31.0, "PBEsol": -81.2}, {"member": "Pd_Zr(-3) in monoclinic ZrO₂", "note": "a small coupling of Zr is rough", "HSE06": 141.0, "DD-PBE0": 134.0, "r²SCAN": 168.0, "PBEsol": 78.8}]}, {"quantity": "the net spin in the space that is nearer to the guest than to any other atom, in electrons", "methods_and_checks": ["These are calculated by DFT in VASP, in HSE06, a dielectric-dependent PBE0, r²SCAN and PBEsol, all at HSE06's static structure, with no spin–orbit coupling. Even in the hybrids, a small isotropic part can be off by tens of per cent or more for that reason, as each record's tests on radicals show. Each cell has one k-point. For the same spin density a coupling goes as 1/S. Against measured couplings, HSE06's median error in size was 7% for nuclei other than transition-metal guests' own, which passed our check, and 39% for those, which missed it: d³ and d⁵ ions were too small, and the d⁷ and d⁸ ions of Co, Ni and Cu too large."], "members": [{"member": "Pd_Al(-2) in wurtzite AlN", "HSE06": 0.718, "DD-PBE0": 0.714, "r²SCAN": 0.662, "PBEsol": 0.59}, {"member": "Pd_Al(-2) in α-Al₂O₃", "HSE06": 0.795, "DD-PBE0": 0.811, "r²SCAN": 0.767, "PBEsol": 0.718}, {"member": "Pd_Ga(-2) in zinc-blende GaAs", "note": "its one k-point may be rough", "HSE06": 0.443, "DD-PBE0": 0.371, "r²SCAN": 0.39, "PBEsol": 0.321}, {"member": "Pd_Ga(-2) in zinc-blende GaP", "HSE06": 0.439, "DD-PBE0": 0.385, "r²SCAN": 0.386, "PBEsol": 0.33}, {"member": "Pd_Hf(-3) in monoclinic HfO₂", "HSE06": 0.77, "DD-PBE0": 0.763, "r²SCAN": 0.736, "PBEsol": 0.674}, {"member": "Pd_Mg(-1) in rock-salt MgO", "HSE06": 0.781, "DD-PBE0": 0.8, "r²SCAN": 0.752, "PBEsol": 0.704}, {"member": "Pd_Si(-3) in β-Si₃N₄", "HSE06": 0.662, "DD-PBE0": 0.663, "r²SCAN": 0.621, "PBEsol": 0.56}, {"member": "Pd_Zn(-1) in wurtzite ZnO", "HSE06": 0.767, "DD-PBE0": 0.76, "r²SCAN": 0.711, "PBEsol": 0.612}, {"member": "Pd_Zr(-3) in monoclinic ZrO₂", "note": "a small coupling of Zr is rough", "HSE06": 0.766, "DD-PBE0": 0.754, "r²SCAN": 0.727, "PBEsol": 0.659}], "agreement": {"margin": 0.02, "all methods": {"on_each_member's_sign": {"agree": 9, "disagree": 0}, "on_each_pair's_order": {"agree": 28, "disagree": 0, "too_close_to_tell": 8}}, "DD-PBE0 against HSE06": {"on_each_member's_sign": {"agree": 9, "disagree": 0}, "on_each_pair's_order": {"agree": 28, "disagree": 0, "too_close_to_tell": 8}, "mean_difference": -0.0133, "mean_absolute_difference_as_percent_of_the_mean_size": 3.1, "mean_absolute_difference_in_changes_between_members_as_percent_of_their_mean_size": 22.3}, "r²SCAN against HSE06": {"on_each_member's_sign": {"agree": 9, "disagree": 0}, "on_each_pair's_order": {"agree": 28, "disagree": 0, "too_close_to_tell": 8}, "mean_difference": -0.0432, "mean_absolute_difference_as_percent_of_the_mean_size": 6.3, "mean_absolute_difference_in_changes_between_members_as_percent_of_their_mean_size": 9.1}, "PBEsol against HSE06": {"on_each_member's_sign": {"agree": 9, "disagree": 0}, "on_each_pair's_order": {"agree": 28, "disagree": 0, "too_close_to_tell": 8}, "mean_difference": -0.108, "mean_absolute_difference_as_percent_of_the_mean_size": 15.8, "mean_absolute_difference_in_changes_between_members_as_percent_of_their_mean_size": 19.4}}}]}